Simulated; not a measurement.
{"formula": "Cs4H4Te2O10·10H2O", "space_group": "P-1", "property": "orbital make-up of the electronic states", "method": {"name": "r²SCAN, with Löwdin's projections of the states", "program": "our DFT code", "known_error": "In our tests on 61 crystals, our DFT code and VASP agreed within 0.05 eV on a centre and 1 point on a share nine times in ten, but another choice of orbitals often changes a share by 10 to 60% of itself, and typically moves a centre by 0.1 eV, or by 0.3 for an early metal's d and 0.7 for a metal's p."}, "notes": ["Our DFT code projects the states on free atoms' orbitals, made orthogonal by Löwdin's method, and our own script averages over energy, so counts and shares are approximate.", "A shell's centre is the mean energy of the middle 80% of its filled states, over all its element's atoms, and its marks are the means around their 10% and 90% points. Its count includes its share of the bonds, so a formally empty shell has one too.", "What a shell has below the lowest energy that is counted, as in the 2s bands of N, O and F, is left out, so its count can be short.", "Energies are from the valence-band top, and states are counted down to −12 eV, or −17 for Cs 5p and Te 5s. A shell may have gaps between its marks, so its centre is a mean and needn't be a level. Weight in a distant band can pull a mark far out, and the centre too.", "The shares of the highest filled and the lowest empty state are means over any states that are degenerate with them. Those within 0.3 eV can differ, since a flatter band nearby can outweigh that state.", "The rest of the states lies in shells that aren't named, such as most elements' outer s, or in no orbital, as between the atoms. Most metals' empty p shells aren't projected on, so their neighbours' counts and shares take in part of that weight.", "The empty d shell of Cs isn't projected on, so the other atoms' shares take in part of that weight.", "These states are calculated without spin–orbit coupling, which would split Cs 5p and Te 5p.", "The remaining notes are on the crystal's structure and ground state.", "The gap in r²SCAN is typically 20 to 30% too narrow, by our tests."], "values": {"filled_shells": {"Cs 5p": {"electrons_per_atom": 6.0, "centre_eV": -5.72, "lower_mark_eV": -6.2, "upper_mark_eV": -4.8}, "H 1s": {"electrons_per_atom": 0.4, "centre_eV": -6.24, "lower_mark_eV": -7.2, "upper_mark_eV": -3.3}, "Te 5s": {"electrons_per_atom": 0.7, "centre_eV": -9.27, "lower_mark_eV": -10.0, "upper_mark_eV": -6.9}, "Te 5p": {"electrons_per_atom": 1.3, "centre_eV": -4.92, "lower_mark_eV": -6.8, "upper_mark_eV": -2.7}, "O 2p": {"electrons_per_atom": 5.0, "centre_eV": -2.53, "lower_mark_eV": -6.7, "upper_mark_eV": -0.4}}, "shares_within_0.3_eV_of_the_valence_band_top_percent": {"O 2p": 98, "the rest": 2}, "shares_within_0.3_eV_of_the_conduction_band_bottom_percent": {"O 2p": 42, "Te 5s": 29, "H 1s": 6, "the rest": 23}, "shares_of_the_highest_filled_state_percent": {"O 2p": 98, "the rest": 2}, "shares_of_the_lowest_empty_state_percent": {"O 2p": 35, "Te 5s": 25, "H 1s": 7, "the rest": 33}}, "structure": {"cell": {"a": 7.275, "b": 8.459, "c": 9.521, "alpha": 101.4, "beta": 98.3, "gamma": 93.88}, "sites": [["Cs", "2i", 0.0571, 0.0528, 0.2097], ["Cs", "2i", 0.4386, 0.6302, 0.7176], ["H", "2i", 0.02, 0.5724, 0.1889], ["H", "2i", 0.0992, 0.4597, 0.3788], ["H", "2i", 0.09, 0.8654, 0.4966], ["H", "2i", 0.0976, 0.3463, 0.6954], ["H", "2i", 0.176, 0.337, 0.476], ["H", "2i", 0.2133, 0.3707, 0.0149], ["H", "2i", 0.2192, 0.6698, 0.0273], ["H", "2i", 0.2769, 0.2112, 0.927], ["H", "2i", 0.3147, 0.6467, 0.1759], ["H", "2i", 0.3414, 0.9382, 0.9231], ["H", "2i", 0.3628, 0.7476, 0.4055], ["H", "2i", 0.4221, 0.8946, 0.0719], ["Te", "2i", 0.3683, 0.0699, 0.6073], ["O", "2i", 0.0629, 0.4513, 0.7444], ["O", "2i", 0.1564, 0.1778, 0.5763], ["O", "2i", 0.211, 0.416, 0.4194], ["O", "2i", 0.2205, 0.594, 0.0918], ["O", "2i", 0.2125, 0.2543, 0.0079], ["O", "2i", 0.2191, 0.8551, 0.5395], ["O", "2i", 0.3124, 0.8737, 0.9937], ["O", "2i", 0.3751, 0.0655, 0.8024], ["O", "2i", 0.4147, 0.0595, 0.4034], ["O", "2i", 0.4572, 0.7286, 0.3418]], "relaxed_in": "r²SCAN", "starting_structure": "a guess, made by putting other elements into another crystal's structure, and relaxing or resizing it with learned potentials"}, "ground_state": {"method": "r²SCAN", "program": "our DFT code", "energy_above_hull_meV_per_atom": 0, "magnetic_order": "none"}, "notes_on_the_results": {"notes": ["The highest energy at which Cs 5p holds most of the states is −5.43 eV, and the next band begins 0.10 eV above that."]}, "run_times": {"this_property": ["Our DFT code, r²SCAN single point with density of states (50 atoms, 36 k-points, 336-point k-mesh for the density of states): 2.9 min on 16 vCPUs (Intel Xeon)."]}}